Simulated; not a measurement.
{"title": "Diffusion of Re through IrO₂, as an interstitial", "series": ["Guests in IrO₂, between the sites", "Re in conducting borides, oxides and phosphides, between the sites"], "method": "Plane-wave PAW DFT in our DFT code, in a neutral periodic cell of the ideal crystal, of fixed size, at 0 K, with no zero-point energy or spin–orbit coupling. The learned potential PET-MAD-S 1.6 proposed starting structures, and gives none of the values. r²SCAN relaxed them with quicker settings: a 2×2×2 k-mesh, a smearing of 0.2 eV, coarser grids, larger cores for a host's late metals, and plane waves that fade out around 390 eV. r²SCAN's energies are single points at those structures, on a 5×5×5 mesh (interpolated from a coarser one) with that cutoff at 570 eV and a search for lower electronic and magnetic states, and are extrapolated from a smearing of 0.1 eV to none. PBEsol, RPBE and optB86b-vdW gave single points on the coarse mesh, with spin only where r²SCAN has moments and with those structures stretched to each one's own lattice, and take r²SCAN's correction for the mesh.", "search": "The potential found 14 forms and tried 53 paths between them. r²SCAN then made 16 relaxations, screened the saddles that could matter by single points, and made 4 climbing-image elastic bands, from bent starts. No saddle's vibrations were calculated. The search lets the guest push out a host atom that stays near, but adds no other defect to the ideal crystal. This is diffusion through the perfect lattice, while in a real film grain boundaries are often much faster.", "definitions": "The migration barrier is the highest saddle of the lowest path found on which the guest can travel without end, over the defect's lowest form. The highest saddle over the guest's own element is the solution energy plus the barrier. The guest comes from hexagonal close-packed Re. A relaxation volume is by how much the defect would swell the crystal at a fixed shape (which the bulk modulus also assumes), and directions are on the conventional cell's three axes.", "known_errors": "Interstitials' barriers in compounds haven't been checked against measurements. In tests, a final mesh 1.6 times as dense moved 9 barriers by 0.01 eV on average (0.4% of their size, and 0.03 eV at most), and 21 vacancies' formation energies by 0.03 eV on average (1.4% of their size, and 0.13 eV at most). Cells of twice the size moved 14 barriers by 0.09 eV on average (3.0% of their size, and 0.39 eV at most), and 12 vacancies' formation energies by 0.07 eV on average (2.3% of their size, and 0.29 eV at most). VASP in our DFT code's place moved 7 barriers by 0.01 eV on average (0.3% of their size, and 0.02 eV at most), and 4 vacancies' formation energies by 0.01 eV on average (0.3% of their size, and 0.02 eV at most). The search can miss a lower path or form. Of 53 routes that a test searched again, twice as hard and with other potentials, 4 ended with a saddle or a resting form over 0.1 eV lower, and 2 with one that much higher, by up to 23% of the barrier. ", "host": {"name": "IrO₂", "structure": "rutile", "space_group": "P4_2/mnm (136)", "r²SCAN lattice constants, Å": [4.488, 4.488, 3.161], "r²SCAN bulk modulus, GPa": 305, "supercell": "144 sites, at least 12.69 Å from their images", "formation energy, eV per atom": {"r²SCAN": -0.95, "PBEsol": -0.88, "RPBE": -0.61, "optB86b-vdW": -0.95}, "r²SCAN mean Bader charges, e": {"Ir": 1.86, "O": -0.93}, "r²SCAN chemical potentials, in eV from the pure elements'": {"Ir-rich": {"Ir": 0.0, "O": -1.43}, "O-rich": {"Ir": -2.86, "O": 0.0}}}, "values": {"migration barrier, eV": {"r²SCAN": 0.62, "PBEsol": 0.72, "RPBE": 0.68, "optB86b-vdW": 0.75}, "solution energy, eV": {"r²SCAN": 4.12, "PBEsol": 4.48, "RPBE": 4.25, "optB86b-vdW": 4.21}, "highest saddle over the guest's own element, eV": {"r²SCAN": 4.74, "PBEsol": 5.2, "RPBE": 4.93, "optB86b-vdW": 4.96}, "directions": "That barrier is for travel along [0 0 1] or any equivalent.", "migration barrier in all three dimensions, eV": {"r²SCAN": 1.53, "PBEsol": 1.39, "RPBE": 1.38, "optB86b-vdW": 1.42}, "with the guest never resting on a host atom's site": {"lowest such form over the lowest of all, eV": {"r²SCAN": 0.22, "PBEsol": 0.29, "RPBE": 0.36, "optB86b-vdW": 0.35}, "migration barrier from that form, eV": {"r²SCAN": 0.4, "PBEsol": 0.43, "RPBE": 0.32, "optB86b-vdW": 0.4}}, "agreement": "r²SCAN, PBEsol, RPBE and optB86b-vdW put the migration barrier from 0.62 to 0.75 eV, a spread of 21% of r²SCAN's value."}, "rates": {"about": "Each is log₁₀ of a rate in s⁻¹, as ν exp(−E/kT) with that functional's energy. ν is 2.1 THz, the frequency in a sine-shaped well of the limiting hop's r²SCAN height, length and mass. That leaves out the entropy and the number of equivalent hops, which can add two or more decades, and an error of 0.1 eV is 0.75 decades at 400 °C.", "one interstitial's passages over the highest saddle": {"100 °C": {"r²SCAN": 4.0, "PBEsol": 2.6, "RPBE": 3.1, "optB86b-vdW": 2.2}, "400 °C": {"r²SCAN": 7.7, "PBEsol": 6.9, "RPBE": 7.2, "optB86b-vdW": 6.7}, "800 °C": {"r²SCAN": 9.4, "PBEsol": 8.9, "RPBE": 9.1, "optB86b-vdW": 8.8}}}, "the lowest form, in r²SCAN": {"form": "The guest is on a site of Ir, 0.11 Å from its centre. An atom of Ir (2.4 Å from the guest) lies off the sites, 2.02 Å from an atom of O.", "guest's nearest atoms' distances, Å": {"O": [1.88, 1.92, 1.97, 2.0, 2.1, 2.14], "Ir": [2.41]}, "guest's Bader charge, e": 2.33, "guest's Bader volume, Å³": 10.5, "guest's moment, μB": 0.74, "relaxation volume, Å³": 15.7, "atoms around the guest (x y z from it, Å)": "O 1.30 1.36 0.05; O 0.78 -0.88 -1.52; O 0.78 -0.87 1.59; O -0.90 0.86 -1.56; O -1.35 -1.61 -0.05; O -0.77 0.99 1.73; Ir -2.27 -0.01 0.81; Ir -0.10 -0.04 -3.15; Ir -0.04 -0.03 3.26; O 3.01 -1.43 0.05; O 1.30 -3.16 0.04; O -1.50 3.11 0.05; Ir 2.17 2.21 -1.55"}, "the highest saddle, in r²SCAN": {"on a hop in which": "the guest moves 1.58 Å", "guest's nearest atoms' distances, Å": {"O": [1.99, 1.99, 1.99, 1.99], "Ir": [2.51, 2.51, 2.51, 2.51]}, "guest's Bader charge, e": 1.77, "guest's Bader volume, Å³": 11.5, "guest's moment, μB": 0.52, "relaxation volume, Å³": 16.2, "atoms around the guest (x y z from it, Å)": "O -0.98 -1.51 -0.85; O 0.98 1.51 -0.85; O -1.51 0.98 0.85; O 1.51 -0.98 0.85; Ir -2.37 0.04 -0.82; Ir 2.37 -0.04 -0.82; Ir -0.04 -2.37 0.82; Ir 0.04 2.37 0.82; O 1.43 -0.91 -2.41; O -1.43 0.91 -2.41; O -0.91 -1.43 2.41; O 0.91 1.43 2.41; Ir 0.00 -2.30 -2.42; Ir -2.30 0.00 2.42; Ir 0.00 2.30 -2.42; Ir 2.30 0.00 2.42; O -3.16 -0.84 0.80; O 3.16 0.84 0.80; O 0.84 -3.16 -0.80; O -0.84 3.16 -0.80"}, "path": {"about": "Energies here are r²SCAN's with the quicker settings, over form A, which is the lowest with the final ones. These hops can be repeated without end, and each round advances the guest by 1.58 Å along [0 0 1] on average.", "forms": {"A": {"energy, eV": 0.0, "form": "The guest is on a site of Ir, 0.11 Å from its centre. An atom of Ir (2.4 Å from the guest) lies off the sites, 2.02 Å from an atom of O."}, "B": {"energy, eV": 0.21, "form": "The guest lies off the sites, 1.63 Å from the nearest."}}, "hops": [{"from": "B", "to": "B", "in which": "the guest moves 1.58 Å", "top, eV": 0.61}]}, "run_times": ["r²SCAN relaxation of the perfect supercell, in our DFT code (144 atoms): 59 s on 16 vCPUs (AMD EPYC).", "r²SCAN single points at the full cutoff, on the fine mesh with a search for lower electronic states, and on the coarse mesh, in our DFT code (144 atoms): 539 s on 32 vCPUs (AMD EPYC).", "single points in PBEsol, RPBE, optB86b-vdW, in our DFT code (144 atoms): 159 s on 8 vCPUs (AMD EPYC).", "relaxations of a reference crystal or molecule in each functional, in our DFT code, 8 runs (1 to 6 atoms): 8 to 46 s each on 8 vCPUs (AMD EPYC).", "a search for forms and paths with the learned potential PET-MAD-S 1.6, which only proposes structures (145 atoms): 1,796 s on 8 vCPUs (AMD EPYC).", "a stretch of the search for the lowest path, which is many r²SCAN relaxations and elastic bands, in our DFT code (145 atoms): 504 s on one H100.", "r²SCAN single points at the full cutoff, on the fine mesh with a search for lower electronic states, and on the coarse mesh, in our DFT code, 4 runs (145 atoms): 49 to 82 s each on one H100.", "single points in PBEsol, RPBE, optB86b-vdW, in our DFT code (145 atoms): 162 s on one H100."]}